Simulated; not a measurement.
{"formula": "Ba2Ga2SiO7", "space_group": "P2_1", "property": "elastic stiffness", "method": {"name": "r²SCAN, from the stresses under strains of about 1% with the atoms relaxed, at 0 K", "program": "dft", "known_error": "In our tests of r²SCAN on semiconductors and insulators without moments, the bulk modulus was typically 6% from the measured one (167 crystals), and the shear modulus 4%, mostly too high (57)."}, "notes": ["The constants are the independent ones, in Voigt's notation, with x along a and y in the plane of a and b.", "The first three moduli are a polycrystal's, as Hill's means of Reuss's and Voigt's bounds, and they give the sound speeds and the Debye temperature. The hydrostatic bulk modulus is a single crystal's, in the limit of zero pressure. The minimum conductivity is Cahill's estimate of what vibrations alone would carry in the same solid fully disordered, at high temperature, and isn't the crystal's.", "An elastically stable crystal can still have unstable vibrations.", "The remaining notes are on the crystal's structure and ground state.", "The gap in r²SCAN is typically 20 to 30% too narrow, by our tests."], "structure": {"cell": {"a": 5.602, "b": 8.142, "c": 8.146, "beta": 89.99}, "sites": [["Ba", "2a", 0.0022, 0, 0.0919], ["Ba", "2a", 0.0144, 0.6757, 0.4176], ["Ga", "2a", 0.4751, 0.4773, 0.6082], ["Ga", "2a", 0.4994, 0.3354, 0.2456], ["Si", "2a", 0.4616, 0.1953, 0.8902], ["O", "2a", 0.2064, 0.9796, 0.3869], ["O", "2a", 0.2531, 0.6953, 0.1038], ["O", "2a", 0.3129, 0.6654, 0.6808], ["O", "2a", 0.318, 0.4144, 0.4157], ["O", "2a", 0.3307, 0.2518, 0.0647], ["O", "2a", 0.3386, 0.0158, 0.8441], ["O", "2a", 0.3494, 0.3217, 0.7543]], "relaxed_in": "r²SCAN", "starting_structure": "a guess, made by putting other elements into another crystal's structure, and relaxing or resizing it with learned potentials"}, "values": {"bulk_modulus_GPa": 95.4, "shear_modulus_GPa": 43.6, "young_modulus_GPa": 113, "poisson_ratio": 0.3, "elastically_stable": true, "elastic_constants_GPa": {"C11": 141, "C12": 63.4, "C13": 62.3, "C22": 163, "C23": 73.3, "C33": 161, "C44": 52.2, "C55": 38.9, "C66": 39.7, "C15": 0.0, "C25": -2.8, "C35": 1.7, "C46": -0.8}, "density_g_per_cm3": 4.95, "hydrostatic_bulk_modulus_GPa": 95.0, "bulk_modulus_bounds_GPa": [95.0, 95.8], "shear_modulus_bounds_GPa": [43.3, 43.9], "universal_anisotropy_index": 0.08, "bulk_over_shear_modulus": 2.19, "young_moduli_along_x_y_z_GPa": [107, 118, 118], "linear_compressibilities_along_x_y_z_per_TPa": [4.33, 3.04, 3.16], "longitudinal_sound_speed_km_per_s": 5.57, "transverse_sound_speed_km_per_s": 2.97, "mean_sound_speed_km_per_s": 3.31, "debye_temperature_K": 396, "minimum_lattice_thermal_conductivity_W_per_m_K": 1.0}, "ground_state": {"method": "r²SCAN", "program": "dft", "energy_above_hull_meV_per_atom": 0, "magnetic_order": "none"}, "run_times": {"this_property": ["r²SCAN relaxation in a fixed cell for the elastic constants, 9 runs (24 atoms, 54 k-points): from 20 s (3 steps) to 46 s (5 steps) on 16 vCPUs (AMD EPYC), summing to 5.0 min."]}}